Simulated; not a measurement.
{"formula": "Ba4Ir3NbO12", "space_group": "R-3m", "property": "magnetic ground state among collinear orders", "method": {"name": "r²SCAN", "program": "dft", "known_error": "On insulators without a U in our tests, it told rightly whether a magnet has a net moment or is an antiferromagnet in 124 of 135, missed measured ordered moments by 0.4 μB on average, and gave an order to 9 of 22 that really have none. Its competing phases and elements may have used one too. Put on one zero, their energies agreed within 0.13 meV per atom in nine of ten, but about one magnetic run in fifty ended in another state."}, "notes": ["The values leave out spin–orbit coupling."], "caution": "Some of these results are doubtful; see the notes after them.", "structure": {"cell": {"a": 5.784, "c": 28.605}, "sites": [["Ba", "6c", 0, 0, 0.2143], ["Ba", "6c", 0, 0, 0.3707], ["Ir", "3a", 0, 0, 0], ["Ir", "6c", 0, 0, 0.0877], ["Nb", "3b", 0, 0, 0.5], ["O", "18h", 0.1599, 0.8401, 0.9563], ["O", "18h", 0.1637, 0.8363, 0.5394]], "relaxed_in": "r²SCAN", "starting_structure": "a guess, made by putting other elements into another crystal's structure, and relaxing or resizing it with learned potentials"}, "values": {"magnetic_order": "none", "kind_of_order_is_decided_in_this_method": true, "net_moment_μB_per_formula_unit": 0.0}, "ground_state": {"method": "r²SCAN", "program": "dft", "energy_above_hull_meV_per_atom": 0}, "notes_on_the_results": {"notes": ["No moments survive from a start with parallel spins.", "In r²SCAN, a gap as narrow as this crystal's is often half the real one, or less."]}}